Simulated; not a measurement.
{"material": "P6₃/mmc Zr(0001) on R-3m RbLuO₂(0001)", "family": "metals on semiconductors and insulators", "design": {"substrate": "RbLuO2", "film": "Zr", "fit": 1}, "method": "One abrupt interface between two stoichiometric slabs in vacuum, at 0 K, with the film strained to the substrate. Indices are on the axes of each space group's standard setting. Each crystal was relaxed beforehand in r²SCAN+rVV10 in VASP. The learned potential PET-MAD ranked its faces and endings, and with D3 chose the arrangement, and but for magnetic metals and some other magnets set the film's thinning and inner displacements and each slab's far face, which DFT holds as they are. r²SCAN+rVV10 in our DFT code (PAW, 480 eV, dipole correction) relaxed up to 6 Å on each side of the interface, and the same atoms of each slab alone, for up to three pairs of endings. The values are those of the pair with the highest work of separation less the cost of its two cuts, which is the potential's less what the bare slabs gain in DFT. Band edges are those of the unstrained bulk crystals in HSE06, plus any spin–orbit shift from r²SCAN in VASP, lined up by the atoms' potentials in each slab's middle, and followed to the interface along any field there.", "check_against_measurements": {"summary": "The barriers were compared with published measurements on 249 pairs, whatever face was measured and with a pair's two barriers related by its measured gap, and were 0.45 eV off for electrons and 0.53 for holes (root mean square), with the largest misses on wide gaps. Their differences between two substrates under one metal beat predicting none, though for electrons only narrowly without the gaps of over 5 eV, but those between two metals on one substrate didn't: they were 0.44 eV off against 0.38, though 70% of those measured at 0.2 eV or more had the right sign. The works were compared with those of 62 pairs, mostly from liquid drops on ceramics or glass and then raised by 28% (the median by which the solid metals' calculated surface energies exceed their liquids' measured surface tensions), and were 0.76 J/m² too high on average, most of all on nitrides, SiC and diamond, and their differences were worse than predicting none (1.04 against 0.54 J/m²). The dipole is unchecked. Where two metals' barriers were calculated to differ by 0.65 eV or more, the measured difference was typically a third of that, so a ranking of metals is the calculation's, and may not hold in real contacts. The 25 electron barriers that were calculated at 0.6 eV or less, with 1.5 eV or more for holes, were 0.5 eV too low on average. About a fifth of the library was added after this comparison: most of its magnets, ordered alloys and semimetals, every crystal of over 24 atoms, and those with Pr, Nd or a noble gas. Eleven electron barriers with those metals, seven of them Cr's, were then 0.77 eV off, or 0.43 without Cr on BN, which was 2.2 eV too low. Three more were stopped unfinished.", "properties": {"electron barrier": {"bar": "missed, with an error in a change of substrate of 0.63 eV, against a bar of 0.40 and 1.31 for predicting no change", "least_change_taken_as_resolved": "0.65 eV"}, "hole barrier": {"bar": "missed, with an error in a change of substrate of 0.80 eV, against a bar of 0.40 and 1.71 for predicting no change", "least_change_taken_as_resolved": "0.8 eV"}}, "failed": {"a barrier's change between two metals on one substrate": "an error of 0.44 eV, against a bar of 0.40 and 0.38 for predicting no change", "work of separation": "an error in a change of 1.04 J/m², against a bar of 0.45 and 0.54 for predicting no change"}}, "known_limit": "Against measurements of liquid metals on crystals with a gap, this method's works of separation did worse than predicting no change. They are those of ideal, clean faces, and can be many times the measured ones, above all on diamond, SiC and nitrides. Where our DFT code holds a lanthanide's 4f shell in the core, it uses pslibrary's PAW files with an added f projector. That projector was set by agreement with VASP, so a repeat in VASP isn't wholly independent.", "warnings": ["The 4f electrons of Lu are held in the core, as for a trivalent atom, by pslibrary's PAW files with an added f projector that was set by agreement with VASP.", "Nothing tests how far the two crystals would react in time, or whether this interface could be grown. Other faces, endings or oxygen contents can give very different values."], "caution": "Some of these results are doubtful; see the notes after them.", "substrate": {"formula": "RbLuO2", "space_group": "R-3m", "lattice_lengths_A": [3.366, 3.366, 19.334], "face": "(0001)", "cells_in_the_ending": 2, "outer_planes_before_relaxing": "Rb, O₂ at 2.1 Å", "on_the_relaxed_bare_face": "each element's outermost atom lies at a depth of 0.0 Å for Rb, 1.8 Å for O and 2.9 Å for Lu", "hse06_gap_eV": 5.17, "r2scan_rvv10_gap_without_spin_orbit_coupling_eV": 4.17, "spin_orbit_coupling_included": true, "bare_ionisation_energy_eV": 2.18, "bare_electron_affinity_eV": -2.99}, "film": {"formula": "Zr", "space_group": "P6_3/mmc", "lattice_lengths_A": [3.236, 3.236, 5.14], "face": "(0001)", "cells_in_the_ending": 1, "outer_planes_before_relaxing": "Zr, Zr at 2.6 Å", "note": "The lattice lengths are the unstrained crystal's, and the bare levels the strained film's.", "bare_work_function_eV": 4.27}, "fit": "2 cells of Zr(0001) on 2 of RbLuO₂(0001), with [11-20] along [11-20], in 19.6 Å² and 34 atoms; the film is strained by +4.0% and +4.0% in the plane and −2.7% along its normal", "values": {"electron_barrier_eV": 4.42, "hole_barrier_eV": 0.75, "work_of_separation_J_per_m2": 0.36, "shortest_distance_across_A": 4.0, "interface_dipole_eV": 2.84}, "standard_errors": {}, "definitions": {"electron_barrier_eV": "The substrate's conduction edge less the Fermi level.", "hole_barrier_eV": "The Fermi level less the substrate's valence edge.", "work_of_separation_J_per_m2": "The energy to part the interface into two relaxed slabs, with the film still strained.", "shortest_distance_across_A": "The shortest distance between an atom of the substrate and one of the film.", "interface_dipole_eV": "How far joining raises the film's levels against the substrate's, from where a common vacuum level puts them."}, "search": ["the learned potential PET-MAD, with D3's dispersion, relaxed 32 placings, and has a work of separation of 0.71 J/m² for this one", "RbLuO₂(0001) is made neutral by a partly filled outer plane, and ends, before relaxing and in 2 cells of its face, in Rb, O₂ at 2.1 Å", "Zr ends, before relaxing and in one cell of its face, in Zr, Zr at 2.6 Å"], "other_endings": [], "bonding": "shortest distance across 4.00 Å (Zr–Rb, the film's atom first); contacts within 1.17 times their covalent radii and 0.7 Å of both atoms' shortest: Zr–Rb 5.1 per nm² at 4.00 Å", "structure": {"cell_A": [[-1.683, 2.915, 0.0], [-5.05, -2.915, 0.0], [0.0, 0.0, 46.08]], "symbols": "Rb O O Lu Lu O O Rb Rb O O Lu Lu O O Rb Rb O O Lu Lu O O Rb Zr Zr Zr Zr Zr Zr Zr Zr Zr Zr", "substrate_atoms": 24, "positions_from_the_learned_potential_A": [[-3.46, -0.06, 6.7], [-5.01, -0.95, 8.66], [-1.74, -1.0, 8.57], [-1.67, 0.98, 9.65], [-3.38, -1.95, 9.76], [-3.35, 0.01, 10.88], [-0.03, -0.01, 10.85], [-1.68, -0.97, 12.93], [-5.05, -0.97, 12.93], [-3.37, -1.94, 15.04], [-1.68, 0.97, 15.04], [-5.05, -2.92, 16.16], [-3.37, 0.0, 16.16], [-1.68, -0.97, 17.27], [-5.05, -0.97, 17.27], [-1.68, 0.97, 19.38], [-3.37, -1.94, 19.38], [-3.38, -0.01, 21.38], [-6.71, 0.01, 21.42], [-5.07, -0.99, 22.64], [-3.36, 1.94, 22.54], [-1.72, 0.94, 23.61], [-5.0, 1.0, 23.68], [-3.28, 0.06, 25.65], [-3.3, 0.08, 39.38], [-3.31, -1.86, 37.02], [-3.3, 0.08, 34.46], [-3.32, -1.87, 31.93], [-3.34, 0.07, 29.54], [-4.99, -2.83, 39.38], [-1.62, 1.05, 37.02], [-4.99, -2.84, 34.46], [-1.6, 1.06, 31.88], [-4.96, -2.81, 29.44]], "relaxed_positions_A": [[-3.46, -0.06, 6.7], [-5.01, -0.95, 8.66], [-1.74, -1.0, 8.57], [-1.67, 0.98, 9.65], [-3.38, -1.95, 9.76], [-3.35, 0.01, 10.88], [-0.03, -0.01, 10.85], [-1.68, -0.97, 12.93], [-5.05, -0.97, 12.93], [-3.37, -1.94, 15.04], [-1.68, 0.97, 15.04], [-5.05, -2.92, 16.16], [-3.37, 0.0, 16.16], [-1.68, -0.97, 17.27], [-5.05, -0.97, 17.27], [-1.68, 0.97, 19.38], [-3.37, -1.94, 19.38], [-3.39, -0.01, 21.44], [-6.71, 0.01, 21.49], [-5.06, -0.98, 22.66], [-3.36, 1.95, 22.54], [-1.73, 0.95, 23.61], [-5.0, 1.0, 23.69], [-3.28, 0.05, 25.6], [-3.28, 0.11, 39.4], [-3.28, -1.84, 37.03], [-3.28, 0.1, 34.47], [-3.31, -1.87, 31.95], [-3.33, 0.07, 29.6], [-4.96, -2.81, 39.4], [-1.6, 1.07, 37.03], [-4.96, -2.82, 34.47], [-1.61, 1.06, 31.92], [-4.96, -2.82, 29.54]], "largest_force_eV_per_A": 0.076}, "notes_on_the_results": {"warnings": ["Alone, the slab of RbLuO₂ carries a field, by which its bare levels were moved 0.13 eV.", "Alone, the slab of RbLuO₂ has states deep in its gap, as a face that isn't fully reconstructed does. Its bare levels, the dipole and the work may therefore be far from a real surface's, and so may the line-up where the crystals hardly bond."]}, "run_times": ["structure search with the learned potential PET-MAD and D3 (34 atoms): 74 s on 16 vCPUs (AMD EPYC).", "r²SCAN+rVV10 potentials and edges of a bulk crystal in our DFT code (4 atoms): 2 s on 16 vCPUs (AMD EPYC).", "HSE06 band edges of a bulk crystal in our DFT code (4 atoms): 14 s on 16 vCPUs (AMD EPYC).", "r²SCAN+rVV10 relaxation of a slab in our DFT code, 2 runs (24 to 34 atoms): 101 to 864 s each on 16 vCPUs (AMD EPYC, Intel Xeon).", "r²SCAN+rVV10 single point of a slab in our DFT code, 2 runs (24 to 34 atoms): 62 to 384 s each on 16 vCPUs (AMD EPYC, Intel Xeon).", "r²SCAN+rVV10 relaxation of a slab in our DFT code (10 atoms): 82 s on 16 vCPUs (Intel Xeon).", "r²SCAN+rVV10 single point of a slab in our DFT code (10 atoms): 17 s on 16 vCPUs (Intel Xeon)."]}